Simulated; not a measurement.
{"formula": "Ba2CaPt7Al2", "space_group": "R-3m", "property": "Bader charges", "method": {"name": "r²SCAN, with Bader's analysis of the density", "program": "our DFT code", "known_error": "In our tests on over 100 crystals, our DFT code's and VASP's mean charges of an element differed by 0.01 e in the median, and by about 0.3 e at most, in perchlorates, where our DFT code's match a calculation with all the electrons."}, "notes": ["Sites are numbered by element in the order of the structure's list, and are given only where an element's atoms differ by 0.05 e or more.", "A Bader charge is not an oxidation state: in a salt it's usually smaller, and in an alloy it also counts how the atoms share the space.", "Our own script averages the atoms' charges, and gives any maximum of the density on a bond between two like atoms of a non-metal or metalloid to those atoms.", "Electrons between the atoms, as in an electride, count as an atom's unless the density has a maximum there.", "The values leave out spin–orbit coupling."], "structure": {"cell": {"a": 5.635, "c": 25.797}, "sites": [["Ba", "6c", 0, 0, 0.1404], ["Ca", "3a", 0, 0, 0], ["Pt", "3b", 0, 0, 0.5], ["Pt", "18h", 0.1646, 0.8354, 0.4064], ["Al", "6c", 0, 0, 0.3321]], "relaxed_in": "r²SCAN", "starting_structure": "a guess, made by putting other elements into another crystal's structure, and relaxing or resizing it with learned potentials"}, "values": {"mean_charges_e": {"Ba": 1.24, "Ca": 1.47, "Pt": -1.17, "Al": 2.11}, "charges_of_unlike_sites_e": {"Pt1": -0.73, "Pt2": -1.24}, "mean_basin_volumes_Å3": {"Ba": 22.7, "Ca": 13.6, "Pt": 23.8, "Al": 5.4}}, "ground_state": {"method": "r²SCAN", "program": "our DFT code", "energy_above_hull_meV_per_atom": 5, "magnetic_order": "none"}, "run_times": {"this_property": ["Our DFT code, r²SCAN single point with Bader charges (12 atoms, 392 k-points): 41 s on 4 vCPUs (AMD EPYC)."]}}